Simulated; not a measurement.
{"formula": "Li2RaSe2", "space_group": "I4/mmm", "property": "Bader charges", "method": {"name": "r²SCAN, with Bader's analysis of the density", "program": "our DFT code", "known_error": "In our tests on over 100 crystals, our DFT code's and VASP's mean charges of an element differed by 0.01 e in the median, and by about 0.3 e at most, in perchlorates, where our DFT code's match a calculation with all the electrons."}, "notes": ["A Bader charge is not an oxidation state: in a salt it's usually smaller, and in an alloy it also counts how the atoms share the space.", "Our own script averages the atoms' charges, and gives any maximum of the density on a bond between two like atoms of a non-metal or metalloid to those atoms.", "The values leave out spin–orbit coupling.", "The remaining notes are on the crystal's structure and ground state.", "Nearly all the compounds of Ra from which the hull is built are copies of like elements' compounds, so a missing competing phase is likelier than usual.", "The gap in r²SCAN is typically 20 to 30% too narrow, by our tests."], "values": {"mean_charges_e": {"Li": 0.87, "Ra": 1.49, "Se": -1.62}, "mean_basin_volumes_Å3": {"Li": 3.7, "Ra": 31.5, "Se": 41.0}}, "structure": {"cell": {"a": 4.206, "c": 13.656}, "sites": [["Li", "4d", 0, 0.5, 0.25], ["Ra", "2a", 0, 0, 0], ["Se", "4e", 0, 0, 0.3594]], "relaxed_in": "r²SCAN", "starting_structure": "a guess, made by putting other elements into another crystal's structure, with its cell estimated from like compounds, by learned potentials and a fit to DFT's volumes"}, "ground_state": {"method": "r²SCAN", "program": "our DFT code", "energy_above_hull_meV_per_atom": 10, "magnetic_order": "none"}, "run_times": {"this_property": ["Our DFT code, r²SCAN single point with Bader charges (5 atoms, 400 k-points): 12 s on 4 vCPUs (Intel Xeon)."]}}